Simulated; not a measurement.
{"film": "amorphous In–Zn oxide (In:Zn = 5:1)", "defect": "two H in an oxygen vacancy", "series": "Pairs of H in oxygen vacancies in amorphous In–Zn oxide (In:Zn = 5:1), from site to site", "method": "Plane-wave PAW DFT in our DFT code, at the one k-point (¼, ¼, ¼) and at the film's own fixed lattice. r²SCAN found the structures, with the middle of a smooth cutoff at 330 eV in the searches and then at 540 eV. HSE06, DD-PBE0 and HISS are single points at those structures, at 510 eV. DD-PBE0 has 1/ε∞ = 0.244 of exact exchange, by the film's calculated ε∞, and HISS is a double range-separated hybrid. An even number of electrons was relaxed without spin, and then tested for a lower magnetic state in r²SCAN, but in the hybrids only at saddles with a narrow gap. \"HSE06, relaxed\" is no single point, but has each structure converged again in HSE06. At each charge DFT relaxed starting structures about the site, and for a full shell that stayed there a learned potential proposed more. The lowest form at the site was taken, which needn't be the lowest in the cell. Where hops were searched, it then settled, step by step, into any lower minimum that it reaches with its electrons kept, either over less than 0.2 eV or, if that minimum is no hop away, by a way no higher than its lowest hop. Values are for the settled form unless they say otherwise. At charge 0 only forms with both H on metals were searched, and others may lie lower. At +2, which was searched less widely, the pair is H₂, or one H on metal with a hydroxyl near it. A hop moves an O or H by over 1.5 Å to another site, or changes what an H is bonded to. It keeps any trapped electrons at every minimum and saddle on its way, and in r²SCAN has a barrier back of at least 0.15 eV. Its barrier is r²SCAN's highest saddle over the start, with no zero-point energy or correction for images. Where it has several, those within 0.1 eV of that one were tested too, and some lower ones, as where its prefactor is large. Its rate adds the waiting time over any of them that lengthens the wait by a quarter or more in some method. An untested one may still be the slowest. A rate is along that one way, and counts no time in any minimum but the start. A hop's end may fall further. A single hop may be undone, so these aren't the activation energies of diffusion. Climbing-image nudged elastic bands (NEBs) ran towards the likeliest neighbouring minima. A saddle was sought at each hump, and any that converged was relaxed down both sides, until saddles, or NEBs with no hump, joined the two ends, or a few rounds had run. The lowest hops found are given, with each sort of end in turn. Rates are from harmonic transition-state theory with quantum modes and no thermal expansion, times Skodje and Truhlar's tunnelling factor for a parabolic barrier. A prefactor is one saddle's rate divided by exp(−barrier/kT), so it includes the zero-point energy, which the barrier leaves out. Every method's rate has r²SCAN's prefactor, in which any other mode within 15 cm⁻¹ of zero counts as 15. The modes are the whole cell's, at the lower cutoff. Structures and charges are r²SCAN's. In, Ga and Zn count as bonded to O within 2.65, 2.35 and 2.5 Å, and to H within 2.45, 2.2 and 2.25. A bond to O is broken or made if it passes that by 0.15 Å on both sides. Coordinates are in Å from the O, the vacant site, the H or the middle of two H.", "film's_making": "The film is modelled by 7 cubic, periodic and stoichiometric cells of 174 atoms, with no surface and no hydrogen of their own. A learned potential cooled each from a melt, at 30 K/ps from 1,900 to 700 K, at no pressure. Most compositions were cooled more slowly, but those like this one then tend to crystallise. 1 more of this film's cells was dropped for beginning to crystallise. r²SCAN relaxed the cells to zero pressure, though a cube keeps a shear stress of about 1 GPa, and aged them: it put a vacancy (neutral, and +2) or a proton at each O, or a hydride beside each metal atom, relaxed, undid that and relaxed again, and kept any form that was over 0.04 eV lower with no O–O or metal–metal bond. A wider search can still find lower ones. A sputtered or ALD film isn't made so, and its structure may differ.", "known_errors": "At 34 sites r²SCAN's search was repeated with twice the effort and another seed. Of their 50 lowest barriers, 37 stayed within 0.05 eV. The rest moved by a median of 24%, and three several-fold, mostly as the defect began in another form. At the full cutoff and with opposite finite differences, 12 hops' r²SCAN prefactors moved by 0.08 of a decade (root mean square; 20%), but the harmonic approximation itself wasn't tested. Converged again in cells eight times as large, in r²SCAN at the lower cutoff, 61 barriers moved by 0.10 eV (root mean square; 12% of their mean), and most where the defect rearranges the film widely. Nine more had saddles whose filled level lay over r²SCAN's conduction edge or within 0.3 eV of it, and at least four of those ionised. Even with their electrons kept at the defect, the nine fell by 25% on average (17% in HSE06 at those structures), and two by over 75%. At the same structures, 31 r²SCAN barriers differed in VASP by 0.05 eV (root mean square; 6%). Against the RPA at the same structures, 36 barriers of defects with H were on average 12% lower in r²SCAN, and 7 to 8% in HSE06 and DD-PBE0, while HISS's scattered by 12%. For 24 of bare vacancies, the root mean square difference was 5% in HSE06 and DD-PBE0, 10% in r²SCAN and 14% in HISS.", "lab_check": "We found no measured barrier or rate that is known to be this defect's, so these values are unchecked. Models of films' anneals and transistors' drift that were built on like calculations have missed their tests against measurements.", "cell": {"atoms": "In60 Zn12 O102", "side_Å": 13.3, "film's_density_g/cm³": 6.63}, "site": "cell 1, site 151 (In4Zn), an O that was chosen at random, apart from its cell's others", "charges": [{"charge": "0", "start": {"vacant_O_site_in_the_perfect_film": {"its_metals_(and_how_many_O_each_has)": "Zn at 2.04 Å (5 O), In at 2.27 Å (6 O), In at 2.32 Å (6 O), In at 2.43 Å (6 O), In at 2.53 Å (6 O)", "Bader_charge_e": -1.31, "electron's_potential_energy_over_the_mean_at_O_eV": 0.16}, "hydrogen_is": "two H on metals", "hydrogen": [{"nearest_O_Å": 2.604, "its_metals": "Zn at 1.85 Å (3 O), In at 1.87 Å (5 O)", "other_H_Å": 2.279, "Bader_charge_e": -0.46}, {"nearest_O_Å": 2.747, "its_metals": "Zn at 1.76 Å (3 O), In at 1.84 Å (5 O)", "other_H_Å": 2.279, "Bader_charge_e": -0.44}]}, "search": "31 relaxations at neighbouring places, 12 NEBs and 12 saddles", "ionising": "It can give electrons to the conduction band, as it becomes one H on metal and a hydroxyl. In r²SCAN the lowest such way found has its top 1.03 eV over the start. That is only an upper bound, and has no rate, since the band lies well over its true edge at this k-point.", "hops": [{"hop": "H moves among the metals", "saddles_on_the_way": 1, "H_moves_Å": [1.62, 2.34], "film's_change": {"furthest_move": "O by 1.56 Å", "move_over_0.5_Å": "2 O", "bonds_broken": "1 In–O", "bonds_made": "1 In–O"}, "saddle": {"its_unstable_mode_moves_most": "H", "hydrogen": [{"nearest_O_Å": 2.617, "its_metals": "Zn at 1.64 Å (2 O), In at 1.98 Å (5 O)", "other_H_Å": 2.421, "Bader_charge_e": -0.47}, {"nearest_O_Å": 2.536, "its_metals": "Zn at 1.75 Å (2 O), In at 2.09 Å (5 O)", "other_H_Å": 2.421, "Bader_charge_e": -0.49}], "atoms_within_3.5_Å_of_the_moving_H_xyz": "H 0.00 0.00 0.00; Zn -1.31 -1.14 -0.12; In -0.32 0.50 2.01; H -2.42 0.05 0.09; In 2.39 -0.57 -0.11; O 2.03 1.08 1.07; Zn 1.06 2.39 0.01; O -0.97 -1.62 1.86; O -0.65 2.45 1.11; O 1.80 -1.06 -1.97; In -1.07 1.20 -2.41; O 0.92 1.97 -1.99; O -0.57 -2.83 -0.62; O -0.92 -0.85 -3.03; O 2.21 -2.61 0.58", "imaginary_wavenumber_cm⁻¹": 165}, "end": {"hydrogen_is": "two H on metals", "hydrogen": [{"nearest_O_Å": 2.692, "its_metals": "Zn at 1.69 Å (3 O), In at 2.01 Å (5 O)", "other_H_Å": 2.661, "Bader_charge_e": -0.47}, {"nearest_O_Å": 2.558, "its_metals": "In at 1.82 Å (4 O), In at 1.92 Å (4 O)", "other_H_Å": 2.661, "Bader_charge_e": -0.45}]}, "end_over_the_start_eV": {"r²SCAN": 0.11, "HSE06": 0.22, "DD-PBE0": 0.22, "HISS": 0.3, "HSE06, relaxed": 0.21}, "barrier_eV": {"r²SCAN": 0.77, "HSE06": 0.91, "DD-PBE0": 0.9, "HISS": 1.08, "HSE06, relaxed": 0.89}, "barrier's_range_across_methods": {"eV": 0.31, "percent_of_their_mean": 34}, "zero-point_change_eV": -0.06, "rates": {"100 °C": {"prefactor_THz": 230.0, "log10_of_the_rate_per_second": {"r²SCAN": 3.9, "HSE06": 2.1, "DD-PBE0": 2.1, "HISS": -0.3, "HSE06, relaxed": 2.3}, "range_in_decades": 4.2, "H's_rate_over_D's": 1.2}, "250 °C": {"prefactor_THz": 190.0, "log10_of_the_rate_per_second": {"r²SCAN": 6.8, "HSE06": 5.5, "DD-PBE0": 5.6, "HISS": 3.8, "HSE06, relaxed": 5.7}, "range_in_decades": 3.0, "H's_rate_over_D's": 1.1}, "400 °C": {"prefactor_THz": 170.0, "log10_of_the_rate_per_second": {"r²SCAN": 8.5, "HSE06": 7.4, "DD-PBE0": 7.5, "HISS": 6.1, "HSE06, relaxed": 7.5}, "range_in_decades": 2.3, "H's_rate_over_D's": 1.1}}}, {"hop": "H moves among the metals", "saddles_on_the_way": 1, "H_moves_Å": [3.99, 0.58], "film's_change": {"furthest_move": "In by 0.62 Å", "move_over_0.5_Å": "1 In", "bonds_broken": "2 In–O"}, "saddle": {"its_unstable_mode_moves_most": "H", "hydrogen": [{"nearest_O_Å": 2.396, "its_metals": "In at 1.96 Å (5 O), In at 2.21 Å (5 O)", "other_H_Å": 3.759, "Bader_charge_e": -0.43}, {"nearest_O_Å": 2.733, "its_metals": "Zn at 1.69 Å (3 O), In at 1.97 Å (5 O)", "other_H_Å": 3.759, "Bader_charge_e": -0.46}], "atoms_within_3.5_Å_of_the_moving_H_xyz": "H 0.00 0.00 0.00; In -1.24 1.52 0.01; In -0.60 -0.84 -1.95; O 0.84 2.19 0.49; O -2.35 -0.31 -0.40; O -0.44 -2.41 -0.48; O 1.93 -0.74 1.42; O -0.35 1.30 -2.12; Zn 1.27 1.07 2.12; Zn -2.04 -1.97 0.64; In 1.58 2.08 -1.44; In 1.11 -2.66 1.04", "imaginary_wavenumber_cm⁻¹": 312}, "end": {"hydrogen_is": "two H on metals", "hydrogen": [{"nearest_O_Å": 2.627, "its_metals": "Zn at 1.98 Å (4 O), In at 2.01 Å (5 O), Zn at 2.07 Å (5 O)", "other_H_Å": 5.505, "Bader_charge_e": -0.48}, {"nearest_O_Å": 2.745, "its_metals": "Zn at 1.70 Å (3 O), In at 1.97 Å (5 O)", "other_H_Å": 5.505, "Bader_charge_e": -0.46}]}, "end_over_the_start_eV": {"r²SCAN": 0.2, "HSE06": 0.23, "DD-PBE0": 0.23, "HISS": 0.22, "HSE06, relaxed": 0.21}, "barrier_eV": {"r²SCAN": 1.14, "HSE06": 1.19, "DD-PBE0": 1.19, "HISS": 1.29, "HSE06, relaxed": 1.19}, "barrier's_range_across_methods": {"eV": 0.15, "percent_of_their_mean": 13}, "zero-point_change_eV": -0.05, "rates": {"100 °C": {"prefactor_THz": 73.0, "log10_of_the_rate_per_second": {"r²SCAN": -1.6, "HSE06": -2.2, "DD-PBE0": -2.2, "HISS": -3.6, "HSE06, relaxed": -2.2}, "range_in_decades": 2.1, "H's_rate_over_D's": 1.6}, "250 °C": {"prefactor_THz": 56.0, "log10_of_the_rate_per_second": {"r²SCAN": 2.7, "HSE06": 2.3, "DD-PBE0": 2.3, "HISS": 1.3, "HSE06, relaxed": 2.3}, "range_in_decades": 1.5, "H's_rate_over_D's": 1.4}, "400 °C": {"prefactor_THz": 50.0, "log10_of_the_rate_per_second": {"r²SCAN": 5.1, "HSE06": 4.8, "DD-PBE0": 4.8, "HISS": 4.0, "HSE06, relaxed": 4.8}, "range_in_decades": 1.1, "H's_rate_over_D's": 1.3}}}, {"hop": "H moves among the metals", "saddles_on_the_way": 1, "H_moves_Å": [3.85, 0.65], "film's_change": {"furthest_move": "O by 2.16 Å", "move_over_0.5_Å": "2 O and 1 In", "bonds_broken": "3 In–O", "bonds_made": "2 In–O and 1 Zn–O"}, "saddle": {"its_unstable_mode_moves_most": "H", "hydrogen": [{"nearest_O_Å": 2.184, "its_metals": "Zn at 1.60 Å (2 O), In at 2.01 Å (5 O), In at 2.40 Å (6 O)", "other_H_Å": 2.887, "Bader_charge_e": -0.43}, {"nearest_O_Å": 2.825, "its_metals": "Zn at 1.64 Å (2 O), In at 2.00 Å (5 O)", "other_H_Å": 2.887, "Bader_charge_e": -0.46}], "atoms_within_3.5_Å_of_the_moving_H_xyz": "H 0.00 0.00 0.00; Zn 1.32 0.58 -0.70; In -0.25 0.25 1.97; O -1.99 0.72 0.55; O -1.03 -0.50 -2.01; In -1.81 -1.55 -0.24; O 2.06 0.36 1.22; O -1.34 -1.50 1.76; O 2.17 -1.02 -1.32; Zn 0.50 -1.88 -2.04; In -1.85 1.78 -1.22; H 1.53 2.14 -1.19; O 0.43 2.26 2.32; O -0.55 -3.21 -1.07; In 3.08 -1.44 0.68", "imaginary_wavenumber_cm⁻¹": 205}, "end": {"hydrogen_is": "two H on metals", "hydrogen": [{"nearest_O_Å": 2.613, "its_metals": "In at 1.86 Å (5 O), In at 2.02 Å (5 O)", "other_H_Å": 4.621, "Bader_charge_e": -0.43}, {"nearest_O_Å": 2.712, "its_metals": "Zn at 1.70 Å (3 O), In at 2.00 Å (5 O)", "other_H_Å": 4.621, "Bader_charge_e": -0.47}]}, "end_over_the_start_eV": {"r²SCAN": 0.15, "HSE06": 0.27, "DD-PBE0": 0.26, "HISS": 0.44, "HSE06, relaxed": 0.25}, "barrier_eV": {"r²SCAN": 1.16, "HSE06": 1.23, "DD-PBE0": 1.23, "HISS": 1.28, "HSE06, relaxed": 1.22}, "barrier's_range_across_methods": {"eV": 0.12, "percent_of_their_mean": 10}, "zero-point_change_eV": -0.01, "rates": {"100 °C": {"prefactor_THz": 100.0, "log10_of_the_rate_per_second": {"r²SCAN": -1.6, "HSE06": -2.6, "DD-PBE0": -2.6, "HISS": -3.3, "HSE06, relaxed": -2.5}, "range_in_decades": 1.7, "H's_rate_over_D's": 1.1}, "250 °C": {"prefactor_THz": 110.0, "log10_of_the_rate_per_second": {"r²SCAN": 2.9, "HSE06": 2.2, "DD-PBE0": 2.2, "HISS": 1.7, "HSE06, relaxed": 2.3}, "range_in_decades": 1.2, "H's_rate_over_D's": 1.1}, "400 °C": {"prefactor_THz": 120.0, "log10_of_the_rate_per_second": {"r²SCAN": 5.4, "HSE06": 4.9, "DD-PBE0": 4.9, "HISS": 4.5, "HSE06, relaxed": 4.9}, "range_in_decades": 0.9, "H's_rate_over_D's": 1.1}}}]}], "note_on_the_runs": "A run of rough relaxations has up to four, with the time of all and the steps of the longest.", "run_times": ["rough r²SCAN relaxations of a search, in our DFT code, 8 runs (175 atoms): 277 to 876 s each on 8 vCPUs (AMD EPYC).", "rough r²SCAN bands, with their saddles and descents, in our DFT code, 12 runs (175 atoms): 132 to 2,364 s each on 8 vCPUs (AMD EPYC).", "r²SCAN saddle search and single point, in our DFT code, 4 runs (175 atoms): 354 to 489 s each on 8 vCPUs (AMD EPYC).", "single points in HSE06, DD-PBE0, HISS, with the search for lower states, in our DFT code, 6 runs (175 atoms): 38 to 54 s each on one H200.", "HSE06 saddle search and single point, in our DFT code, 3 runs (175 atoms): 30 to 35 s each on one H200.", "r²SCAN relaxation and single point, in our DFT code, 3 runs (175 atoms): 236 to 344 s each on 8 vCPUs (AMD EPYC).", "HSE06 relaxation and single point, in our DFT code, 3 runs (175 atoms): 21 to 25 s each on one H200.", "the whole cell's rough r²SCAN force constants, by finite differences, in our DFT code, 4 runs (175 atoms): 169 to 178 s each on one H200."]}